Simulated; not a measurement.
{"property": "segregation of a dopant, solute or vacancy to a planar fault", "host": "BP", "host_structure": "zinc-blende", "fault": "coherent twin boundary on (1 1 1)", "guest": "In on a site of B, neutral", "series": ["Guests on sites of B at the coherent twin boundary on (1 1 1) in zinc-blende BP"], "definition": "A segregation energy is that of the cell with the guest at a site, less that with it at the reference, 8.8 Å from the fault's middle. A negative one means that the fault binds the guest. The twin is a rotated one, which keeps the crystal's polarity. The record is for this charge alone, which needn't be the stable one.", "method": "r²SCAN in VASP 6.6.1, with plane waves and PAW, in a fixed periodic cell of 336 sites, in which the faults lie 18 Å apart and the guest 11.1 Å from its images. The learned potential PET-MAD, which knows no charge, relaxed 24 starts, with the guest or its neighbours pushed off each site. r²SCAN relaxed every atom, from each ideal site, shaken and without symmetry. It took the PAW files P, B and In_d, and our own optimiser moved the atoms. Any Bader charges are critic2's, on VASP's grid, and any moments are within the PAW spheres. The plane waves had a cutoff of 400 eV, with Gaussian smearing of 0.01 eV, and energies are taken to zero width. The k-mesh was 2×2×1, shifted off Γ. Each final structure was run with and without spin, unless it had closed shells and a gap of over 0.4 eV, and the lower state kept. HSE06 and PBEsol repeated the main sites as single points on r²SCAN's structures, at 400 and 400 eV. The structures were scaled by 0.998 for PBEsol, which brings the pure host to that functional's own volume. HSE06 began from r²SCAN's spin, at the one k-point (¼, ¼, ¼) and with a coarser grid for the orbitals, and its energies add r²SCAN's change from those to its own mesh and grid. There is no spin–orbit coupling, and no vibration or temperature. Neighbours are listed out to 2.39 Å, or to 1.22 times the nearest one's distance if that is more. The clean fault's and the perfect crystal's values are from smaller cells, with their own meshes and cutoffs.", "known_errors": "No segregation energy has been checked against a measurement. Wider or longer cells moved ten guests' energies by 0.003 eV (3%) on average, and at most by 0.019. A search with about three times the starts, and harder shakes, changed one of 32 cases drawn at random by over 0.01 eV: an interstitial H, by 0.08. None of those guests had a lone pair. Any checks and tests that are quoted were made in another program, our DFT code, on like cells. On 33 cases in semiconductors, the two programs' segregation energies differed on average by 0.005 eV (2%) in r²SCAN and 0.004 (2%) in HSE06, and at most by 0.04 of 1.5 eV.", "segregation_energy_on_the_site_nearest_the_fault's_middle_eV": {"r2SCAN": -0.192, "HSE06": -0.179, "PBEsol": -0.181}, "agreement": "The methods agree on the sign. They span 0.013, or 7% of their mean size.", "sites": [{"height_ang": -0.99, "segregation_energy_eV": {"r2SCAN": -0.192, "HSE06": -0.179, "PBEsol": -0.181}, "r2SCAN": {"without_the_guest": {"stacking": "hexagonal", "neighbours_ang": "3 P at 1.963, 1 P at 1.986"}, "neighbours_ang": "3 P at 2.319, 1 P at 2.327", "move_off_the_site_ang": 0.03, "gap_on_a_mesh_that_misses_the_band_edges_eV": 1.69}}, {"height_ang": 1.65, "segregation_energy_eV": {"r2SCAN": -0.154, "HSE06": -0.142, "PBEsol": -0.142}, "r2SCAN": {"without_the_guest": {"stacking": "cubic", "neighbours_ang": "4 P at 1.963"}, "neighbours_ang": "1 P at 2.319, 3 P at 2.329", "move_off_the_site_ang": 0.01, "bader_charge_e": 0.8, "gap_on_a_mesh_that_misses_the_band_edges_eV": 1.69}}, {"height_ang": -3.61, "segregation_energy_eV": {"r2SCAN": 0.056}, "r2SCAN": {"without_the_guest": {"stacking": "cubic", "neighbours_ang": "4 P at 1.962"}, "neighbours_ang": "4 P at 2.314", "move_off_the_site_ang": 0.02, "bader_charge_e": 0.7, "gap_on_a_mesh_that_misses_the_band_edges_eV": 1.7}}, {"height_ang": 4.26, "segregation_energy_eV": {"r2SCAN": 0.012}, "r2SCAN": {"without_the_guest": {"stacking": "cubic", "neighbours_ang": "4 P at 1.962"}, "neighbours_ang": "4 P at 2.317", "move_off_the_site_ang": 0.02, "bader_charge_e": 0.8, "gap_on_a_mesh_that_misses_the_band_edges_eV": 1.7}}, {"height_ang": 6.88, "segregation_energy_eV": {"r2SCAN": 0.002}, "r2SCAN": {"without_the_guest": {"stacking": "cubic", "neighbours_ang": "4 P at 1.962"}, "neighbours_ang": "4 P at 2.318", "move_off_the_site_ang": 0.01, "bader_charge_e": 0.8, "gap_on_a_mesh_that_misses_the_band_edges_eV": 1.71}}, {"height_ang": -8.84, "role": "the reference", "stands_at_eV": 0.0, "r2SCAN": {"without_the_guest": {"stacking": "cubic", "neighbours_ang": "4 P at 1.962"}, "neighbours_ang": "4 P at 2.317", "move_off_the_site_ang": 0.01, "bader_charge_e": 0.8, "gap_on_a_mesh_that_misses_the_band_edges_eV": 1.71}}], "change_in_the_fault's_energy_for_each_percent_of_those_sites_mJ_per_m2": {"about": "It's an estimate for dilute guests spread at random, with no segregation. One part sums the energies on the 4 atomic planes of B nearest the fault, and is uncertain by about 0.4, from the reference alone. The other is from the fault's own stress, as each per cent changes the lattice by +0.318%, taken as alike along all axes.", "r2SCAN": -0.6, "its_parts": {"from_the_sites": -5.0, "from_the_lattice": 4.5}}, "relaxation_volume_at_the_reference_from_the_cell's_pressure_r2SCAN_ang3": 22.3, "clean_fault_r2SCAN": {"energy_mJ_per_m2": 18.8, "expansion_along_the_normal_ang": 0.023, "volume_for_each_site_ang3": 11.65}, "perfect_crystal_r2SCAN": {"space_group": "F-43m (216)", "unstrained_cell_to_which_the_indices_refer": {"a_ang": 4.532, "b_ang": 4.532, "c_ang": 4.532, "alpha": 90.0, "beta": 90.0, "gamma": 90.0}, "bulk_modulus_at_fixed_shape_and_sites_GPa": 170, "unstrained_gap_on_its_own_denser_mesh_eV": 1.44}, "structures_r2SCAN": {"about": "The atoms are those nearest the guest, in Å from it, with z along the fault's normal.", "cell_ang": [[9.614, -5.551, 0.0], [0.0, 11.101, 0.0], [0.0, 0.0, 36.678]], "at_a_height_of_-0.99_ang": ["In 0.000 0.000 0.000", "P 1.885 1.088 -0.800", "P 0.000 -2.177 -0.800", "P -1.885 1.088 -0.800", "P -0.001 0.000 2.327", "B 1.656 2.842 -0.028", "B -1.633 -2.855 -0.028", "B 1.634 -2.855 -0.028", "B -3.289 0.012 -0.028", "B -1.655 2.842 -0.028", "B 3.289 0.012 -0.028", "B 1.641 0.947 2.707", "B -1.642 0.947 2.708", "B -0.001 -1.896 2.708", "B -1.648 0.952 -2.718", "B 1.651 0.952 -2.718", "B 0.001 -1.905 -2.718"], "at_the_reference": ["In 0.000 0.000 0.000", "P 1.886 1.089 -0.789", "P 0.000 -2.178 -0.789", "P -1.886 1.089 -0.789", "P -0.001 0.001 2.319", "B 1.650 2.843 -0.014", "B 3.287 0.008 -0.014", "B -1.637 -2.850 -0.014", "B 1.637 -2.850 -0.014", "B -3.287 0.008 -0.013", "B -1.650 2.843 -0.014", "B -1.643 -0.948 2.696", "B 1.642 -0.948 2.696", "B 0.000 1.897 2.696", "B -1.650 0.953 -2.706", "B 1.651 0.952 -2.707", "B 0.000 -1.907 -2.707"]}, "run_times": ["r²SCAN relaxation of the perfect crystal, in VASP (2 atoms): 55 s on 16 vCPUs (Intel Xeon).", "r²SCAN relaxation of a fault, with single points of it and of the perfect crystal, in VASP (28 atoms): 239 s on 32 vCPUs (AMD EPYC).", "a search of a guest's sites and forms on the learned potential PET-MAD (336 atoms): 324 s on 16 vCPUs (AMD EPYC).", "r²SCAN runs of the wide cell without a guest, in VASP, 2 runs (336 atoms): 1,049 to 25,003 s each on 32 vCPUs (AMD EPYC).", "r²SCAN relaxation and single point of a guest at one site, in VASP, 6 runs (336 atoms): 6,165 to 9,429 s each on 32 vCPUs (AMD EPYC).", "HSE06 single points on r²SCAN's structures, in VASP, 3 runs (336 atoms): 2,880 to 4,291 s each on 32 vCPUs (AMD EPYC).", "PBEsol search for the perfect crystal's volume, in VASP (2 atoms): 14 s on 16 vCPUs (AMD EPYC).", "PBEsol single points on r²SCAN's structures, in VASP, 3 runs (336 atoms): 433 to 539 s each on 32 vCPUs (AMD EPYC, Intel Xeon)."]}